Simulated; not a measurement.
{"property": "wetting of a surface by a metal: the energies of its first pseudomorphic layers", "metal": "Ag", "substrate": "bare TiN(100)", "series": ["Whole layers on bare TiN(100), by the metal", "Whole layers of Ag, by the substrate"], "slab": "The slab was cut from the bulk crystal, with 8 atomic layers. The lowest 2 are held at the bulk's places. Its cell has 16 atoms. ", "method": "Plane-wave PAW DFT, with a dipole correction, a 16×16 k-mesh shifted off Γ and 0.15 eV of Gaussian smearing, from which the energies are extrapolated to none. r²SCAN+rVV10 (cutoff 510 eV) chose the structures. PBEsol (510 eV), rev-vdW-DF2 (510 eV) and RPBE (510 eV) relaxed those again wherever they give a value, with no wider search. All are on r²SCAN+rVV10's lattice. In the DFT code each final energy had a search for lower electronic states with collinear spins, which doesn't try every magnetic order. There is no spin–orbit, zero-point or thermal term, and no vibrations were calculated. The free atom is in each method's lowest state, which needn't be the real atom's.", "search": "Each layer has one atom in the face's smallest cell. It was relaxed from several symmetric places on each of the lowest stacks so far. Each method then relaxed the best again from a shifted start with no symmetry, while the other places may be saddles. The face's smallest cell allows nothing with a longer period, such as a slightly denser or looser layer, a dislocation, a ripple, or an alloy or antiferromagnetic order within a layer, any of which could lie lower. The clean face is unreconstructed too, which favours wetting where the real one reconstructs.", "definitions": "A layer's energy is the best stack's with it less the best without it, for each atom, over the unstrained bulk metal. If the first is negative, a whole layer is lower than large islands on this bare surface, so the metal wets it in equilibrium. If it's positive, this pseudomorphic layer alone doesn't wet.", "known_errors": "This method missed our own mark against measurements. In r²SCAN+rVV10 the first layer's sign gave the observed growth in 29 of 35 pairs, and wrongly said 'wets' in 1 and 'does not wet' in 5, while guessing that metals alone are wetted gets 29. Most of the latter misses are cobalt's. Real growth needn't be in equilibrium, and no nitride or carbide was among those pairs. On twelve of their own faces, metals' layers, which should be zero, were within 0.04 eV of it (about 1% of their cohesive energies). The smallest cell can hold a layer that isn't stable. ", "layers'_energies_over_the_bulk_metal_eV": {"layer 1": {"r²SCAN+rVV10": 0.65, "PBEsol": 0.68, "rev-vdW-DF2": 0.55, "RPBE": 0.48}, "layer 2": {"r²SCAN+rVV10": -0.03, "PBEsol": -0.06, "rev-vdW-DF2": -0.03, "RPBE": 0.01}, "layer 3": {"r²SCAN+rVV10": -0.08, "PBEsol": -0.08, "rev-vdW-DF2": -0.07, "RPBE": -0.05}}, "agreement_on_the_sign": {"layer 1": "all 4 methods agree", "layer 2": "too close to tell, as a value is within 0.04 eV of zero", "layer 3": "all 4 methods agree"}, "first_layer's_change_of_the_surface_energy_J_per_m2": {"r²SCAN+rVV10": 1.17, "PBEsol": 1.23, "rev-vdW-DF2": 0.99, "RPBE": 0.86}, "first_layer's_binding_against_free_atoms_eV": {"r²SCAN+rVV10": 2.52, "PBEsol": 2.41, "rev-vdW-DF2": 2.22, "RPBE": 1.54}, "free_atom's_unpaired_electrons": {"r²SCAN+rVV10": 1.0, "PBEsol": 1.0, "rev-vdW-DF2": 1.0, "RPBE": 1.0}, "bulk_metal_cohesive_energy_eV": {"r²SCAN+rVV10": 3.17, "PBEsol": 3.09, "rev-vdW-DF2": 2.77, "RPBE": 2.02}, "in_r²SCAN+rVV10": {"surface_cell_ang": [[2.485, -1.657], [1.657, 2.485]], "bulk_metal": "fcc, with a = 4.077 Å", "principal_strains_of_the_layers_percent": {"against its own fcc (100)": [3.6, 3.6]}, "clean_slab": {"work_function_eV": 2.85}, "with 1 layer": {"neighbours_beneath_from_the_first_layer_up": ["1 N at 2.48 Å, and straight above N at a depth of 2.48 Å"], "top_layer's_other_places_over_this_one_eV": {"2 N at 3.03 Å and 2 Ti at 3.06 Å": 0.06, "1 Ti at 2.87 Å, and straight above Ti at a depth of 2.87 Å": 0.13}, "bader_charges_from_the_first_layer_up_e": [-0.09], "Hirshfeld_moments_from_the_first_layer_up_muB": [0.0], "top_layer's_d_band_centre_within_-10_to_8_eV_of_the_Fermi_level_eV": -3.84, "work_function_eV": 4.87, "atoms_ang": ["Ti 0.000 0.000 2.000", "N 2.071 0.414 2.000", "N 0.000 0.000 4.112", "Ti 2.071 0.414 4.112", "Ti 0.001 0.000 6.238", "N 2.072 0.414 6.228", "N 0.001 -0.001 8.328", "Ti 2.072 0.414 8.356", "Ti 0.002 -0.001 10.435", "N 2.073 0.413 10.466", "N 0.002 -0.001 12.551", "Ti 2.073 0.413 12.571", "Ti 0.003 -0.002 14.670", "N 2.074 0.413 14.705", "Ti 2.074 0.412 16.749", "N 0.002 -0.001 16.767", "Ag 0.030 -0.020 19.245"]}, "with 2 layers": {"neighbours_beneath_from_the_first_layer_up": ["1 N at 2.39 Å, and straight above N at a depth of 2.39 Å", "4 Ag at 2.82 Å, and straight above Ti at a depth of 4.32 Å"], "bader_charges_from_the_first_layer_up_e": [-0.02, -0.01], "Hirshfeld_moments_from_the_first_layer_up_muB": [0.0, 0.0], "top_layer's_d_band_centre_within_-10_to_8_eV_of_the_Fermi_level_eV": -4.37, "work_function_eV": 4.27, "atoms_ang": ["Ti 0.000 0.000 2.000", "N 2.071 0.414 2.000", "N 0.000 0.000 4.112", "Ti 2.071 0.414 4.112", "Ti 0.001 -0.001 6.235", "N 2.072 0.414 6.230", "N 0.002 -0.001 8.327", "Ti 2.073 0.413 8.360", "Ti 0.003 -0.002 10.435", "N 2.074 0.412 10.466", "N 0.003 -0.002 12.558", "Ti 2.074 0.412 12.566", "Ti 0.004 -0.003 14.673", "N 2.075 0.411 14.696", "Ti 2.076 0.411 16.730", "N 0.004 -0.003 16.794", "Ag 0.010 -0.007 19.180", "Ag 2.082 0.407 21.049"]}, "with 3 layers": {"neighbours_beneath_from_the_first_layer_up": ["1 N at 2.34 Å, and straight above N at a depth of 2.34 Å", "4 Ag at 2.84 Å, and straight above Ti at a depth of 4.32 Å", "4 Ag at 2.84 Å, and straight above Ag at a depth of 3.80 Å"], "bader_charges_from_the_first_layer_up_e": [-0.05, 0.03, -0.02], "Hirshfeld_moments_from_the_first_layer_up_muB": [0.0, 0.0, 0.0], "top_layer's_d_band_centre_within_-10_to_8_eV_of_the_Fermi_level_eV": -4.32, "work_function_eV": 4.06, "atoms_ang": ["Ti 0.000 0.000 2.000", "N 2.071 0.414 2.000", "N 0.000 0.000 4.112", "Ti 2.071 0.414 4.112", "Ti 0.001 0.000 6.233", "N 2.072 0.414 6.230", "N 0.001 0.000 8.326", "Ti 2.072 0.414 8.356", "Ti 0.002 -0.001 10.434", "N 2.073 0.414 10.463", "N 0.002 -0.001 12.554", "Ti 2.073 0.413 12.562", "Ti 0.002 -0.001 14.663", "N 2.073 0.413 14.693", "Ti 2.073 0.413 16.720", "N 0.002 -0.001 16.785", "Ag 0.002 -0.001 19.130", "Ag 2.073 0.413 21.035", "Ag 4.144 0.827 22.928"]}}, "run_times": ["r²SCAN+rVV10 relaxation of a clean slab (16 atoms): 395 s on 16 vCPUs (Intel Xeon).", "r²SCAN+rVV10 relaxation of whole layers, with the search for lower states, in the DFT code, 10 runs (17 to 19 atoms): 189 to 567 s each on 16 vCPUs (AMD EPYC, Intel Xeon).", "r²SCAN+rVV10 relaxation of whole layers from a shifted start, with no symmetry, in the DFT code, 7 runs (17 to 19 atoms): 72 to 372 s each on 16 vCPUs (AMD EPYC, Intel Xeon).", "PBEsol relaxation of a clean slab (16 atoms): 13 s on 16 vCPUs (AMD EPYC).", "PBEsol relaxation of whole layers, with the search for lower states, in the DFT code, 3 runs (17 to 19 atoms): 127 to 190 s each on 16 vCPUs (AMD EPYC, Intel Xeon).", "PBEsol relaxation of whole layers from a shifted start, with no symmetry, in the DFT code, 3 runs (17 to 19 atoms): 46 to 151 s each on 16 vCPUs (AMD EPYC, Intel Xeon).", "rev-vdW-DF2 relaxation of a clean slab (16 atoms): 37 s on 16 vCPUs (Intel Xeon).", "rev-vdW-DF2 relaxation of whole layers, with the search for lower states, in the DFT code, 3 runs (17 to 19 atoms): 189 to 284 s each on 16 vCPUs (AMD EPYC, Intel Xeon).", "rev-vdW-DF2 relaxation of whole layers from a shifted start, with no symmetry, in the DFT code, 3 runs (17 to 19 atoms): 62 to 173 s each on 16 vCPUs (AMD EPYC, Intel Xeon).", "RPBE relaxation of a clean slab (16 atoms): 23 s on 16 vCPUs (AMD EPYC).", "RPBE relaxation of whole layers, with the search for lower states, in the DFT code, 3 runs (17 to 19 atoms): 166 to 315 s each on 16 vCPUs (AMD EPYC, Intel Xeon).", "RPBE relaxation of whole layers from a shifted start, with no symmetry, in the DFT code, 3 runs (17 to 19 atoms): 46 to 161 s each on 16 vCPUs (AMD EPYC, Intel Xeon).", "r²SCAN+rVV10 single point of a clean slab, with the search for lower states, in the DFT code (16 atoms): 161 s on 16 vCPUs (AMD EPYC).", "r²SCAN+rVV10 states of a free atom in the DFT code (1 atoms): 31 s on 8 vCPUs (AMD EPYC).", "r²SCAN+rVV10 relaxation of a bulk metal in the DFT code (1 atoms): 9 s on 8 vCPUs (AMD EPYC).", "PBEsol single point of a clean slab, with the search for lower states, in the DFT code (16 atoms): 175 s on 16 vCPUs (Intel Xeon).", "PBEsol states of a free atom in the DFT code (1 atoms): 12 s on 8 vCPUs (AMD EPYC).", "PBEsol relaxation of a bulk metal in the DFT code (1 atoms): 8 s on 8 vCPUs (AMD EPYC).", "rev-vdW-DF2 single point of a clean slab, with the search for lower states, in the DFT code (16 atoms): 163 s on 16 vCPUs (Intel Xeon).", "rev-vdW-DF2 states of a free atom in the DFT code (1 atoms): 23 s on 8 vCPUs (AMD EPYC).", "rev-vdW-DF2 relaxation of a bulk metal in the DFT code (1 atoms): 9 s on 8 vCPUs (AMD EPYC).", "RPBE single point of a clean slab, with the search for lower states, in the DFT code (16 atoms): 134 s on 16 vCPUs (AMD EPYC).", "RPBE states of a free atom in the DFT code (1 atoms): 11 s on 8 vCPUs (AMD EPYC).", "RPBE relaxation of a bulk metal in the DFT code (1 atoms): 8 s on 8 vCPUs (AMD EPYC)."]}